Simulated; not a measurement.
{"material": "P4/nmm Bi₂OS₂(001) on Fm-3m CsH(100)", "family": "junctions of semiconductors and insulators", "design": {"substrate": "CsH", "film": "Bi2OS2", "fit": 1}, "method": "One abrupt interface between two stoichiometric slabs in vacuum, at 0 K, with the film strained to the substrate. Indices are on the axes of each space group's standard setting. Each crystal was relaxed beforehand in r²SCAN+rVV10 in VASP. The learned potential PET-MAD ranked its faces and endings, and with D3 chose the arrangement, and but for magnetic metals and some other magnets set the film's thinning and inner displacements and each slab's far face, which DFT holds as they are. r²SCAN+rVV10 in our DFT code (PAW, 480 eV, dipole correction) relaxed up to 6 Å on each side of the interface, and the same atoms of each slab alone, for up to three pairs of endings. The values are those of the pair with the highest work of separation less the cost of its two cuts, which is the potential's less what the bare slabs gain in DFT. Band edges are those of the unstrained bulk crystals in HSE06, plus any spin–orbit shift, lined up by the atoms' potentials in each slab's middle, and followed to the interface along any field there. The spin–orbit shifts of Bi₂OS₂ are HSE06's own, on that build. They're how far the whole zone's edges move, against the mean potential, when the coupling is turned on. The spin–orbit shifts of CsH are from r²SCAN in VASP.", "check_against_measurements": {"summary": "The valence offsets were compared with published measurements on 103 pairs, whatever face was measured, and the conduction offsets on 40, many of them derived from measured gaps. They were 0.91 and 0.93 eV off (root mean square). Half of the valence offsets were within 0.38 eV, but 19 missed by over 1 eV, and the worst by 3.9 eV. Sorted afterwards, those with a face that is said to be made neutral by a partly filled plane, or with a warning of a field, did no better than predicting no change, and those with a gap of over 6 eV were about 1.2 eV off. The work and the dipole are unchecked. About a fifth of the library was added after this comparison: most of its magnets, ordered alloys and semimetals, every crystal of over 24 atoms, and those with Pr, Nd or a noble gas.", "properties": {"valence offset": {"bar": "missed, with a mean error in a change of 0.92 eV, against a bar of 0.35 and 1.76 for predicting no change", "least_change_taken_as_resolved": "0.95 eV"}, "conduction offset": {"bar": "missed, with a mean error in a change of 0.70 eV, against a bar of 0.35 and 1.42 for predicting no change", "least_change_taken_as_resolved": "0.95 eV"}}}, "known_limit": "Our DFT code often warns that a k-mesh, which is shifted off Γ, lacks the crystal's symmetry. For 107 bulk crystals with that warning, the HSE06 gaps were within 0.1 eV of VASP's. Its effect on the slabs is untested.", "warnings": ["Nothing tests how far the two crystals would react in time, or whether this interface could be grown. Other faces, endings or oxygen contents can give very different values."], "caution": "Some of these results are doubtful; see the notes after them.", "substrate": {"formula": "CsH", "space_group": "Fm-3m", "lattice_lengths_A": [6.315, 6.315, 6.315], "face": "(100)", "cells_in_the_ending": 1, "outer_planes_before_relaxing": "CsH, CsH at 3.2 Å", "on_the_relaxed_bare_face": "each element's outermost atom lies at a depth of 0.0 Å for Cs and 0.1 Å for H", "hse06_gap_eV": 3.22, "r2scan_rvv10_gap_without_spin_orbit_coupling_eV": 2.56, "spin_orbit_coupling_included": true, "bare_ionisation_energy_eV": 3.61, "bare_electron_affinity_eV": 0.39}, "film": {"formula": "Bi2OS2", "space_group": "P4/nmm", "lattice_lengths_A": [3.951, 3.951, 13.92], "face": "(001)", "cells_in_the_ending": 1, "outer_planes_before_relaxing": "S, Bi at 0.4 Å, S at 2.9 Å", "on_the_relaxed_bare_face": "each element's outermost atom lies at a depth of 0.0 Å for S, 0.3 Å for Bi and 5.3 Å for O", "note": "The lattice lengths are the unstrained crystal's, and the bare levels the strained film's.", "hse06_gap_eV": 0.66, "r2scan_rvv10_gap_without_spin_orbit_coupling_eV": 1.16, "spin_orbit_coupling_included": true, "bare_ionisation_energy_eV": 5.41, "bare_electron_affinity_eV": 4.75}, "fit": "5 cells of Bi₂OS₂(001) on 4 of CsH(100), with [2-10] along [011], in 79.8 Å² and 148 atoms; the film is strained by +1.1% and +1.1% in the plane and −0.6% along its normal", "values": {"valence_offset_eV": -0.16, "conduction_offset_eV": -2.72, "work_of_separation_J_per_m2": 0.3, "shortest_distance_across_A": 2.22, "interface_dipole_eV": 1.65, "alignment": "staggered (type II), with the lower conduction edge in Bi₂OS₂ and the higher valence edge in CsH"}, "standard_errors": {}, "definitions": {"valence_offset_eV": "The film's valence edge less the substrate's.", "conduction_offset_eV": "The film's conduction edge less the substrate's.", "work_of_separation_J_per_m2": "The energy to part the interface into two relaxed slabs, with the film still strained.", "shortest_distance_across_A": "The shortest distance between an atom of the substrate and one of the film.", "interface_dipole_eV": "How far joining raises the film's levels against the substrate's, from where a common vacuum level puts them."}, "search": ["the learned potential PET-MAD, with D3's dispersion, relaxed 32 placings, and has a work of separation of 0.36 J/m² for this one", "CsH ends, before relaxing and in one cell of its face, in CsH, CsH at 3.2 Å", "Bi₂OS₂ ends, before relaxing and in one cell of its face, in S, Bi at 0.4 Å, S at 2.9 Å"], "other_endings": [], "bonding": "shortest distance across 2.22 Å (Bi–H, the film's atom first); contacts within 1.17 times their covalent radii and 0.7 Å of both atoms' shortest: S–Cs 5.0 per nm² at 3.62–3.68 Å, Bi–Cs 5.0 per nm² at 3.96–4.06 Å", "structure": {"cell_A": [[8.93, 0.0, 0.0], [0.0, 8.93, 0.0], [0.0, 0.0, 57.6]], "symbols": "Cs H Cs H Cs H Cs H Cs H Cs H Cs H Cs H Cs H Cs H Cs H Cs H Cs H Cs H Cs H Cs H Cs H Cs H Cs H Cs H Cs H Cs H Cs H Cs H S Bi S Bi O O Bi S Bi S S Bi S Bi O O Bi S Bi S S Bi S Bi O O Bi S Bi S S Bi S Bi O O Bi S Bi S S Bi S Bi O O Bi S Bi S S Bi S Bi O O Bi S Bi S S Bi S Bi O O Bi S Bi S S Bi S Bi O O Bi S Bi S S Bi S Bi O O Bi S Bi S S Bi S Bi O O Bi S Bi S", "substrate_atoms": 48, "positions_from_the_learned_potential_A": [[2.23, 2.23, 6.85], [8.93, 4.46, 6.92], [0.01, 0.01, 10.01], [2.22, 2.23, 9.99], [2.23, 2.23, 13.17], [0.0, 0.0, 13.17], [0.0, 0.0, 16.33], [2.23, 2.23, 16.33], [2.26, 2.24, 19.56], [8.93, 0.04, 19.45], [0.08, 0.05, 22.82], [2.31, 2.25, 22.53], [2.23, 6.7, 6.85], [8.93, 8.92, 6.92], [0.01, 4.47, 10.01], [2.22, 6.7, 9.99], [2.23, 6.7, 13.17], [-0.0, 4.47, 13.17], [-0.0, 4.47, 16.33], [2.23, 6.7, 16.33], [2.27, 6.72, 19.46], [0.01, 4.46, 19.44], [0.04, 4.53, 22.79], [2.23, 6.74, 22.33], [6.7, 2.23, 6.85], [4.46, 4.46, 6.92], [4.48, 0.01, 10.01], [6.69, 2.23, 9.99], [6.7, 2.23, 13.17], [4.47, -0.0, 13.17], [4.47, -0.0, 16.33], [6.7, 2.23, 16.33], [6.73, 2.25, 19.67], [4.51, 0.03, 19.45], [4.53, 8.87, 22.82], [6.73, 2.28, 22.84], [6.7, 6.7, 6.85], [4.46, 8.92, 6.92], [4.48, 4.47, 10.01], [6.69, 6.7, 9.99], [6.7, 6.7, 13.17], [4.47, 4.47, 13.17], [4.47, 4.47, 16.33], [6.7, 6.7, 16.33], [6.74, 6.7, 19.56], [4.5, 4.46, 19.44], [4.43, 4.5, 22.8], [6.75, 6.7, 22.53], [5.18, 5.9, 50.75], [2.37, 6.74, 50.45], [2.42, 6.76, 47.97], [5.11, 5.87, 46.65], [4.21, 7.65, 45.41], [3.32, 4.97, 45.41], [2.42, 6.76, 44.17], [5.1, 5.86, 42.83], [5.1, 5.86, 40.33], [2.43, 6.76, 40.0], [5.1, 5.87, 36.99], [2.42, 6.75, 36.66], [2.42, 6.76, 34.16], [5.11, 5.87, 32.82], [4.21, 7.65, 31.58], [3.32, 4.97, 31.58], [2.42, 6.76, 30.34], [5.1, 5.87, 29.01], [5.09, 5.88, 26.54], [2.48, 6.78, 26.14], [6.97, 2.33, 50.75], [4.16, 3.17, 50.45], [4.21, 3.18, 47.97], [6.89, 2.29, 46.65], [6.0, 4.08, 45.41], [5.1, 1.4, 45.41], [4.21, 3.19, 44.17], [6.89, 2.29, 42.83], [6.89, 2.29, 40.33], [4.22, 3.19, 40.0], [6.89, 2.3, 36.99], [4.21, 3.18, 36.66], [4.21, 3.18, 34.16], [6.89, 2.29, 32.82], [6.0, 4.08, 31.58], [5.1, 1.4, 31.58], [4.21, 3.19, 30.34], [6.89, 2.29, 28.96], [6.86, 2.28, 26.47], [4.24, 3.2, 26.2], [1.61, 4.12, 50.75], [7.73, 4.95, 50.45], [7.78, 4.97, 47.97], [1.54, 4.08, 46.65], [0.64, 5.86, 45.41], [8.67, 3.19, 45.41], [7.78, 4.97, 44.17], [1.53, 4.08, 42.83], [1.53, 4.07, 40.33], [7.79, 4.98, 40.0], [1.53, 4.08, 36.99], [7.78, 4.97, 36.66], [7.78, 4.97, 34.16], [1.54, 4.08, 32.82], [0.64, 5.86, 31.58], [8.67, 3.19, 31.58], [7.78, 4.97, 30.34], [1.54, 4.08, 29.01], [1.53, 4.06, 26.54], [7.82, 4.99, 26.22], [3.4, 0.55, 50.75], [0.59, 1.38, 50.45], [0.64, 1.4, 47.97], [3.32, 0.51, 46.65], [2.43, 2.29, 45.41], [1.53, 8.54, 45.41], [0.64, 1.4, 44.17], [3.32, 0.51, 42.83], [3.32, 0.5, 40.33], [0.65, 1.41, 40.0], [3.32, 0.51, 36.99], [0.64, 1.4, 36.66], [0.64, 1.4, 34.16], [3.32, 0.51, 32.82], [2.43, 2.29, 31.58], [1.53, 8.54, 31.58], [0.64, 1.4, 30.34], [3.31, 0.5, 29.01], [3.27, 0.51, 26.55], [0.67, 1.42, 26.2], [8.76, 7.69, 50.75], [5.95, 8.52, 50.45], [6.0, 8.54, 47.97], [8.68, 7.65, 46.65], [7.78, 0.51, 45.41], [6.89, 6.76, 45.41], [6.0, 8.54, 44.17], [8.68, 7.65, 42.83], [8.68, 7.65, 40.33], [6.0, 8.55, 40.0], [8.68, 7.66, 36.99], [5.99, 8.54, 36.66], [5.99, 8.54, 34.16], [8.68, 7.65, 32.82], [7.78, 0.51, 31.58], [6.89, 6.76, 31.58], [6.0, 8.54, 30.34], [8.67, 7.64, 29.01], [8.65, 7.61, 26.55], [6.05, 8.55, 26.18]], "relaxed_positions_A": [[2.23, 2.23, 6.85], [8.93, 4.46, 6.92], [0.01, 0.01, 10.01], [2.22, 2.23, 9.99], [2.23, 2.23, 13.17], [0.0, 0.0, 13.17], [0.0, 0.0, 16.33], [2.23, 2.23, 16.33], [2.26, 2.24, 19.49], [8.91, 0.06, 19.54], [0.12, -0.0, 22.76], [2.3, 2.24, 22.48], [2.23, 6.7, 6.85], [8.93, 8.92, 6.92], [0.01, 4.47, 10.01], [2.22, 6.7, 9.99], [2.23, 6.7, 13.17], [0.0, 4.47, 13.17], [0.0, 4.47, 16.33], [2.23, 6.7, 16.33], [2.25, 6.72, 19.43], [-0.02, 4.43, 19.52], [0.07, 4.56, 22.72], [2.25, 6.72, 22.35], [6.7, 2.23, 6.85], [4.46, 4.46, 6.92], [4.48, 0.01, 10.01], [6.69, 2.23, 9.99], [6.7, 2.23, 13.17], [4.47, 0.0, 13.17], [4.47, 0.0, 16.33], [6.7, 2.23, 16.33], [6.71, 2.25, 19.43], [4.54, 0.05, 19.54], [4.47, 8.83, 22.77], [6.82, 2.28, 23.98], [6.7, 6.7, 6.85], [4.46, 8.92, 6.92], [4.48, 4.47, 10.01], [6.69, 6.7, 9.99], [6.7, 6.7, 13.17], [4.47, 4.47, 13.17], [4.47, 4.47, 16.33], [6.7, 6.7, 16.33], [6.72, 6.71, 19.49], [4.52, 4.44, 19.52], [4.39, 4.53, 22.74], [6.73, 6.7, 22.48], [5.17, 5.9, 50.68], [2.36, 6.74, 50.38], [2.41, 6.75, 47.9], [5.1, 5.87, 46.59], [4.2, 7.65, 45.35], [3.3, 4.97, 45.35], [2.41, 6.76, 44.11], [5.09, 5.86, 42.77], [5.09, 5.86, 40.27], [2.42, 6.76, 39.94], [5.09, 5.87, 36.92], [2.41, 6.75, 36.59], [2.41, 6.75, 34.09], [5.1, 5.87, 32.76], [4.2, 7.65, 31.52], [3.3, 4.97, 31.52], [2.41, 6.76, 30.27], [5.08, 5.88, 28.95], [5.09, 5.86, 26.49], [2.48, 6.78, 26.08], [6.96, 2.33, 50.68], [4.15, 3.16, 50.38], [4.2, 3.18, 47.9], [6.88, 2.29, 46.59], [5.98, 4.08, 45.35], [5.09, 1.4, 45.35], [4.2, 3.18, 44.11], [6.88, 2.29, 42.77], [6.88, 2.29, 40.27], [4.2, 3.19, 39.94], [6.88, 2.3, 36.92], [4.19, 3.18, 36.59], [4.2, 3.18, 34.09], [6.88, 2.29, 32.76], [5.98, 4.08, 31.52], [5.09, 1.4, 31.52], [4.2, 3.18, 30.27], [6.87, 2.29, 28.94], [6.86, 2.29, 26.2], [4.24, 3.21, 26.1], [1.6, 4.12, 50.68], [7.72, 4.95, 50.38], [7.77, 4.97, 47.9], [1.52, 4.08, 46.59], [0.63, 5.86, 45.35], [8.66, 3.18, 45.35], [7.77, 4.97, 44.11], [1.52, 4.08, 42.77], [1.52, 4.07, 40.27], [7.78, 4.98, 39.94], [1.52, 4.08, 36.92], [7.77, 4.97, 36.59], [7.77, 4.97, 34.09], [1.52, 4.08, 32.76], [0.63, 5.86, 31.52], [8.66, 3.18, 31.52], [7.77, 4.97, 30.27], [1.53, 4.08, 28.95], [1.5, 4.06, 26.49], [7.83, 4.99, 26.11], [3.39, 0.54, 50.68], [0.58, 1.38, 50.38], [0.62, 1.4, 47.9], [3.31, 0.51, 46.59], [2.41, 2.29, 45.35], [1.52, 8.54, 45.35], [0.62, 1.4, 44.11], [3.31, 0.5, 42.77], [3.3, 0.5, 40.27], [0.63, 1.41, 39.94], [3.3, 0.51, 36.92], [0.62, 1.39, 36.59], [0.62, 1.4, 34.09], [3.31, 0.51, 32.76], [2.41, 2.29, 31.52], [1.52, 8.54, 31.52], [0.62, 1.4, 30.27], [3.29, 0.5, 28.95], [3.29, 0.51, 26.5], [0.68, 1.41, 26.1], [8.74, 7.69, 50.68], [5.93, 8.52, 50.38], [5.98, 8.54, 47.9], [8.67, 7.65, 46.59], [7.77, 0.5, 45.35], [6.88, 6.76, 45.35], [5.98, 8.54, 44.11], [8.66, 7.65, 42.77], [8.66, 7.64, 40.27], [5.99, 8.55, 39.94], [8.66, 7.65, 36.92], [5.98, 8.54, 36.59], [5.98, 8.54, 34.09], [8.67, 7.65, 32.76], [7.77, 0.5, 31.52], [6.88, 6.76, 31.52], [5.98, 8.54, 30.27], [8.67, 7.64, 28.95], [8.64, 7.64, 26.5], [6.03, 8.55, 26.08]], "largest_force_eV_per_A": 0.032}, "notes_on_the_results": {"warnings": ["The joined cell has rearranged, moving an atom of H in CsH by 1.3 Å, and another search could end elsewhere.", "The comparison with measurements had no search of the whole zone, and took every spin–orbit shift from r²SCAN, so it doesn't test how the edges of Bi₂OS₂ are found here."]}, "run_times": ["structure search with the learned potential PET-MAD and D3 (148 atoms): 267 s on 16 vCPUs (AMD EPYC).", "r²SCAN+rVV10 potentials and edges of a bulk crystal in our DFT code, 2 runs (2 to 10 atoms): 3 to 5 s each on 16 vCPUs (AMD EPYC).", "HSE06 band edges of a bulk crystal in our DFT code, 2 runs (2 to 10 atoms): 4 to 9 s each on 16 vCPUs (AMD EPYC).", "r²SCAN+rVV10 relaxation of a slab in our DFT code, 3 runs (48 to 148 atoms): 33 to 393 s each on 16 vCPUs (Intel Xeon).", "r²SCAN+rVV10 single point of a slab in our DFT code (148 atoms): 209 s on 60 vCPUs (Intel Xeon).", "r²SCAN+rVV10 single point of a slab in our DFT code, 2 runs (48 to 100 atoms): 60 to 136 s each on 16 vCPUs (Intel Xeon).", "HSE06 band edges of CsH, at listed points and over the zone, in our DFT code (2 atoms): 8 s on 16 vCPUs (AMD EPYC).", "HSE06 band edges of Bi₂OS₂, at listed points and over the zone, in our DFT code (10 atoms): 23 s on 16 vCPUs (Intel Xeon).", "HSE06 band edges of Bi₂OS₂ over the zone, without and with spin–orbit coupling, each started from r²SCAN, in our DFT code (10 atoms): 63 s on 16 vCPUs (Intel Xeon)."]}